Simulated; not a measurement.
{"material": "R-3 Pd₂₀Te₇(10-11) on Pbcm CaNb₂O₄(010)", "family": "metals on semiconductors and insulators", "design": {"substrate": "CaNb2O4", "film": "Pd20Te7", "fit": 1}, "method": "One abrupt interface between two stoichiometric slabs in vacuum, at 0 K, with the film strained to the substrate. Indices are on the axes of each space group's standard setting. Each crystal was relaxed beforehand in r²SCAN+rVV10 in VASP. The learned potential PET-MAD ranked its faces and endings, and with D3 chose the arrangement, and but for magnetic metals and some other magnets set the film's thinning and inner displacements and each slab's far face, which DFT holds as they are. r²SCAN+rVV10 in our DFT code (PAW, 480 eV, dipole correction) relaxed up to 6 Å on each side of the interface, and the same atoms of each slab alone, for up to three pairs of endings. The values are those of the pair with the highest work of separation less the cost of its two cuts, which is the potential's less what the bare slabs gain in DFT. Band edges are those of the unstrained bulk crystals in HSE06, plus any spin–orbit shift from r²SCAN in VASP, lined up by the atoms' potentials in each slab's middle, and followed to the interface along any field there.", "check_against_measurements": {"summary": "The barriers were compared with published measurements on 249 pairs, whatever face was measured and with a pair's two barriers related by its measured gap, and were 0.45 eV off for electrons and 0.53 for holes (root mean square), with the largest misses on wide gaps. Their differences between two substrates under one metal beat predicting none, though for electrons only narrowly without the gaps of over 5 eV, but those between two metals on one substrate didn't: they were 0.44 eV off against 0.38, though 70% of those measured at 0.2 eV or more had the right sign. The works were compared with those of 62 pairs, mostly from liquid drops on ceramics or glass and then raised by 28% (the median by which the solid metals' calculated surface energies exceed their liquids' measured surface tensions), and were 0.76 J/m² too high on average, most of all on nitrides, SiC and diamond, and their differences were worse than predicting none (1.04 against 0.54 J/m²). The dipole is unchecked. Where two metals' barriers were calculated to differ by 0.65 eV or more, the measured difference was typically a third of that, so a ranking of metals is the calculation's, and may not hold in real contacts. The 25 electron barriers that were calculated at 0.6 eV or less, with 1.5 eV or more for holes, were 0.5 eV too low on average. About a fifth of the library was added after this comparison: most of its magnets, ordered alloys and semimetals, every crystal of over 24 atoms, and those with Pr, Nd or a noble gas. Eleven electron barriers with those metals, seven of them Cr's, were then 0.77 eV off, or 0.43 without Cr on BN, which was 2.2 eV too low. Three more were stopped unfinished.", "properties": {"electron barrier": {"bar": "missed, with an error in a change of substrate of 0.63 eV, against a bar of 0.40 and 1.31 for predicting no change", "least_change_taken_as_resolved": "0.65 eV"}, "hole barrier": {"bar": "missed, with an error in a change of substrate of 0.80 eV, against a bar of 0.40 and 1.71 for predicting no change", "least_change_taken_as_resolved": "0.8 eV"}}, "failed": {"a barrier's change between two metals on one substrate": "an error of 0.44 eV, against a bar of 0.40 and 0.38 for predicting no change", "work of separation": "an error in a change of 1.04 J/m², against a bar of 0.45 and 0.54 for predicting no change"}}, "known_limit": "Against measurements of liquid metals on crystals with a gap, this method's works of separation did worse than predicting no change. They are those of ideal, clean faces, and can be many times the measured ones, above all on diamond, SiC and nitrides.", "warnings": ["Only those faces of CaNb₂O₄ that have small cells were tried, so it may have one of lower energy.", "Only those faces of Pd₂₀Te₇ that have small cells were tried, so it may have one of lower energy.", "Nothing tests how far the two crystals would react in time, or whether this interface could be grown. Other faces, endings or oxygen contents can give very different values."], "caution": "Some of these results are doubtful; see the notes after them.", "substrate": {"formula": "CaNb2O4", "space_group": "Pbcm", "lattice_lengths_A": [5.048, 11.88, 5.831], "face": "(010)", "cells_in_the_ending": 1, "outer_planes_before_relaxing": "Ca, O₄ at 1.7 Å, Nb₄ at 3.0 Å (the cut goes through a plane of Ca₂, and leaves it partly filled, with Ca)", "on_the_relaxed_bare_face": "each element's outermost atom lies at a depth of 0.0 Å for Ca, 1.5 Å for O and 2.8 Å for Nb", "hse06_gap_eV": 2.09, "r2scan_rvv10_gap_without_spin_orbit_coupling_eV": 1.5, "spin_orbit_coupling_included": true, "bare_ionisation_energy_eV": 2.63, "bare_electron_affinity_eV": 0.54}, "film": {"formula": "Pd20Te7", "space_group": "R-3", "lattice_lengths_A": [11.879, 11.879, 11.262], "face": "(10-11)", "cells_in_the_ending": 1, "outer_planes_before_relaxing": "Pd₄Te, PdTe at 1.1 Å, Pd₂ at 1.8 Å, Pd₂Te at 2.4 Å", "on_the_relaxed_bare_face": "each element's outermost atom lies at a depth of 0.0 Å for Te and 0.0 Å for Pd", "note": "The lattice lengths are the unstrained crystal's, and the bare levels the strained film's.", "bare_work_function_eV": 4.83}, "fit": "1 cell of Pd₂₀Te₇(10-11) on 2 of CaNb₂O₄(010), with [01-1-1] along [10-1], in 58.9 Å² and 166 atoms; the film is strained by −0.7% and −1.8% in the plane and +1.9% along its normal", "values": {"electron_barrier_eV": 2.04, "hole_barrier_eV": 0.05, "work_of_separation_J_per_m2": 1.56, "shortest_distance_across_A": 2.8, "interface_dipole_eV": 2.25}, "standard_errors": {"work_of_separation_J_per_m2": 0.1, "electron_barrier_eV": 0.2, "hole_barrier_eV": 0.2, "interface_dipole_eV": 0.26}, "definitions": {"electron_barrier_eV": "The substrate's conduction edge less the Fermi level.", "hole_barrier_eV": "The Fermi level less the substrate's valence edge.", "work_of_separation_J_per_m2": "The energy to part the interface into two relaxed slabs, with the film still strained.", "shortest_distance_across_A": "The shortest distance between an atom of the substrate and one of the film.", "interface_dipole_eV": "How far joining raises the film's levels against the substrate's, from where a common vacuum level puts them.", "standard_errors": "Rough allowances for tied endings, a field in a slab, charge in r²SCAN's bands or a semimetal's gap on the k-mesh. They aren't statistical, and leave out the method's own error."}, "search": ["the learned potential PET-MAD, with D3's dispersion, relaxed 96 placings of 6 pairs of endings, and has a work of separation of 1.78 J/m² for this one", "CaNb₂O₄ ends, before relaxing and in one cell of its face, in Ca, O₄ at 1.7 Å, Nb₄ at 3.0 Å (the cut goes through a plane of Ca₂, and leaves it partly filled, with Ca)", "Pd₂₀Te₇ ends, before relaxing and in one cell of its face, in Pd₄Te, PdTe at 1.1 Å, Pd₂ at 1.8 Å, Pd₂Te at 2.4 Å"], "other_endings": ["in the same DFT with CaNb₂O₄ ending in Ca, O₄ at 1.6 Å, Nb₄ at 2.9 Å (the cut goes through a plane of Ca₂, and leaves it partly filled, with Ca), which ranks 0.03 J/m² behind: electron barrier 2.03 eV, hole barrier 0.06 eV, dipole +2.56 eV and work of separation 1.47 J/m², with a bare ionisation energy of 2.33 eV for CaNb₂O₄ and Pd–Ca nearest across (its joined cell's furthest atom, of Pd, moved 1.22 Å; less sure, for charge in r²SCAN's own bands, states deep in a bare slab's gap and a rearranged joined cell)", "in the same DFT with CaNb₂O₄ ending in Ca, O₄ at 1.6 Å, Nb₄ at 2.9 Å (the cut goes through a plane of Ca₂, and leaves it partly filled, with Ca) and Pd₂₀Te₇ ending in Pd₂, Pd₂Te at 0.6 Å, Pd at 0.8 Å, Pd at 1.2 Å, which ranks 0.14 J/m² behind: electron barrier 2.03 eV, hole barrier 0.06 eV, dipole +2.58 eV and work of separation 1.37 J/m², with a bare ionisation energy of 2.33 eV for CaNb₂O₄, a bare work function of 4.85 eV for Pd₂₀Te₇ and Pd–Ca nearest across (its joined cell's furthest atom, of Pd, moved 0.77 Å; less sure, for charge in r²SCAN's own bands and states deep in a bare slab's gap)", "another pair of endings ties with the first, in this ranking or in the potential's alone, so its values could have come first"], "bonding": "shortest distance across 2.80 Å (Pd–Ca, the film's atom first); contacts within 1.17 times their covalent radii and 0.7 Å of both atoms' shortest: Pd–Ca 13.6 per nm² at 2.80–3.54 Å, Te–Ca 1.7 per nm² at 3.51 Å", "structure": {"cell_A": [[5.048, 5.831, 0.0], [-5.048, 5.831, 0.0], [0.0, 0.0, 53.76]], "symbols": "Ca O O O O Nb Nb Nb Nb O O O O Ca Ca O O O O Nb Nb Nb Nb O O O O Ca Ca O O O O Nb Nb Nb Nb O O O O Ca Ca O O O O Nb Nb Nb Nb O O O O Ca Ca O O O O Nb Nb Nb Nb O O O O Ca Ca O O O O Nb Nb Nb Nb O O O O Ca Ca O O O O Nb Nb Nb Nb O O O O Ca Ca O O O O Nb Nb Nb Nb O O O O Ca Te Pd Pd Pd Te Pd Pd Pd Pd Te Pd Pd Te Pd Pd Pd Pd Te Pd Pd Pd Te Pd Pd Te Pd Pd Te Pd Pd Pd Te Pd Pd Pd Pd Te Pd Pd Te Pd Pd Pd Pd Te Pd Pd Pd Te Pd Pd Te Pd Pd", "substrate_atoms": 112, "positions_from_the_learned_potential_A": [[-0.81, 7.3, 7.11], [0.02, 2.86, 8.63], [0.02, 0.05, 8.62], [2.58, 4.37, 8.62], [-2.45, 7.29, 8.62], [-0.81, 10.2, 9.84], [-3.32, 5.82, 9.87], [1.73, 2.93, 9.88], [-0.82, 7.29, 10.0], [2.58, 4.37, 11.15], [-2.52, 7.29, 11.2], [0.04, 2.96, 11.24], [0.04, 5.79, 11.24], [0.97, 1.46, 12.82], [-0.97, 10.2, 12.9], [-0.04, 8.72, 14.5], [-0.04, 5.86, 14.5], [2.49, 4.37, 14.52], [-2.59, 7.29, 14.57], [0.8, 4.37, 15.79], [-1.74, 5.83, 15.83], [-1.74, 8.75, 15.83], [0.8, 1.46, 15.88], [2.46, 4.37, 17.1], [-2.56, 7.29, 17.14], [-0.04, 8.77, 17.17], [5.01, 5.8, 17.17], [-0.97, 7.29, 18.76], [0.97, 4.37, 18.84], [0.04, 2.89, 20.44], [-5.01, 5.86, 20.44], [2.56, 4.37, 20.46], [-2.46, 7.29, 20.51], [-0.8, 10.2, 21.73], [-3.31, 5.83, 21.77], [1.74, 2.92, 21.77], [-0.8, 7.29, 21.82], [2.59, 4.37, 23.04], [-2.49, 7.29, 23.08], [0.04, 2.94, 23.1], [0.04, 5.8, 23.1], [0.97, 1.46, 24.7], [-0.97, 10.2, 24.78], [-0.03, 8.72, 26.37], [-0.04, 5.87, 26.34], [2.52, 4.37, 26.38], [-2.58, 7.28, 26.43], [0.82, 4.37, 27.58], [-1.73, 5.84, 27.72], [-1.73, 8.74, 27.71], [0.81, 1.46, 27.75], [2.45, 4.37, 28.92], [-2.56, 7.29, 28.95], [-0.02, 8.81, 28.96], [-0.02, 11.62, 28.96], [0.82, 4.32, 30.57], [-0.81, 1.46, 7.11], [0.02, 8.69, 8.63], [0.02, 5.89, 8.62], [-2.47, 4.37, 8.62], [2.6, 7.29, 8.62], [-0.81, 4.37, 9.84], [1.73, 5.82, 9.87], [1.73, 8.76, 9.88], [-0.82, 1.46, 10.0], [-2.47, 4.37, 11.15], [2.53, 7.29, 11.2], [0.04, 8.79, 11.24], [-5.0, 5.79, 11.24], [0.97, 7.29, 12.82], [-0.97, 4.37, 12.9], [-0.04, 2.89, 14.5], [5.01, 5.86, 14.5], [-2.56, 4.37, 14.52], [2.46, 7.29, 14.57], [0.8, 10.2, 15.79], [3.31, 5.83, 15.83], [-1.74, 2.92, 15.83], [0.8, 7.29, 15.88], [-2.59, 4.37, 17.1], [2.49, 7.29, 17.14], [-0.04, 2.94, 17.17], [-0.04, 5.8, 17.17], [-0.97, 1.46, 18.76], [0.97, 10.2, 18.84], [0.04, 8.72, 20.44], [0.04, 5.86, 20.44], [-2.49, 4.37, 20.46], [2.59, 7.29, 20.51], [-0.8, 4.37, 21.73], [1.74, 5.83, 21.77], [1.74, 8.75, 21.77], [-0.8, 1.46, 21.82], [-2.46, 4.37, 23.04], [2.56, 7.29, 23.08], [0.04, 8.77, 23.1], [-5.01, 5.8, 23.1], [0.97, 7.29, 24.7], [-0.97, 4.37, 24.78], [-0.04, 2.88, 26.34], [5.01, 5.86, 26.36], [-2.55, 4.37, 26.4], [2.47, 7.29, 26.44], [0.82, 10.21, 27.64], [3.32, 5.85, 27.71], [-1.74, 2.91, 27.71], [0.81, 7.29, 27.76], [-2.61, 4.38, 28.96], [2.49, 7.29, 28.95], [-0.02, 2.97, 28.91], [-0.02, 5.77, 28.92], [0.81, 10.29, 30.74], [1.49, 5.56, 46.65], [2.21, 3.05, 46.29], [4.14, 5.07, 45.76], [0.14, 8.35, 45.88], [-2.6, 3.97, 45.84], [-0.65, 5.71, 45.09], [-3.48, 6.41, 45.11], [-0.22, 2.91, 44.9], [2.46, 7.27, 44.91], [-1.71, 8.11, 44.13], [1.86, 4.63, 44.0], [1.05, 9.92, 43.59], [4.5, 6.36, 43.52], [0.55, 7.21, 42.93], [-2.11, 5.96, 42.51], [1.09, 2.27, 42.33], [-1.74, 2.8, 42.47], [0.14, 4.72, 42.07], [2.69, 5.92, 41.61], [-1.36, 9.02, 41.64], [-4.63, 5.44, 41.12], [1.23, 8.78, 40.88], [-1.84, 4.54, 40.08], [0.06, 6.59, 40.04], [-2.72, 7.21, 39.97], [-0.44, 2.01, 39.9], [1.44, 4.06, 39.86], [3.42, 5.65, 39.07], [-0.82, 8.99, 38.82], [-4.03, 5.42, 38.32], [2.01, 8.57, 38.25], [-0.53, 3.89, 37.84], [1.31, 5.87, 37.5], [-1.46, 6.35, 37.51], [1.74, 2.62, 37.4], [-1.02, 1.34, 37.04], [0.32, 8.2, 36.28], [3.75, 4.47, 36.45], [-2.36, 4.15, 35.86], [-3.88, 6.31, 35.76], [2.48, 7.52, 34.77], [-0.36, 5.96, 34.99], [-2.12, 8.05, 34.76], [0.1, 2.93, 35.08], [1.94, 4.8, 34.65], [4.44, 5.81, 33.85], [0.42, 9.03, 33.57], [-2.94, 5.49, 33.43], [3.39, 7.71, 32.2], [-0.78, 4.2, 32.88], [1.07, 6.37, 32.64], [-1.39, 7.23, 32.1], [0.96, 2.01, 32.56], [3.0, 3.93, 32.47]], "relaxed_positions_A": [[-0.81, 7.3, 7.11], [0.02, 2.86, 8.63], [0.02, 0.05, 8.62], [2.58, 4.37, 8.62], [-2.45, 7.29, 8.62], [-0.81, 10.2, 9.84], [-3.32, 5.82, 9.87], [1.73, 2.93, 9.88], [-0.82, 7.29, 10.0], [2.58, 4.37, 11.15], [-2.52, 7.29, 11.2], [0.04, 2.96, 11.24], [0.04, 5.79, 11.24], [0.97, 1.46, 12.82], [-0.97, 10.2, 12.9], [-0.04, 8.72, 14.5], [-0.04, 5.86, 14.5], [2.49, 4.37, 14.52], [-2.59, 7.29, 14.57], [0.8, 4.37, 15.79], [-1.74, 5.83, 15.83], [-1.74, 8.75, 15.83], [0.8, 1.46, 15.88], [2.46, 4.37, 17.1], [-2.56, 7.29, 17.14], [-0.04, 8.77, 17.17], [5.01, 5.8, 17.17], [-0.97, 7.29, 18.76], [0.97, 4.37, 18.84], [0.04, 2.89, 20.44], [-5.01, 5.86, 20.44], [2.56, 4.37, 20.46], [-2.46, 7.29, 20.51], [-0.8, 10.2, 21.73], [-3.31, 5.83, 21.77], [1.74, 2.92, 21.77], [-0.8, 7.29, 21.82], [2.59, 4.37, 23.04], [-2.49, 7.29, 23.08], [0.04, 2.94, 23.1], [0.04, 5.8, 23.1], [0.97, 1.46, 24.7], [-0.97, 10.2, 24.78], [-0.01, 8.74, 26.37], [-0.02, 5.88, 26.36], [2.54, 4.4, 26.4], [-2.58, 7.31, 26.43], [0.84, 4.39, 27.61], [-1.72, 5.86, 27.71], [-1.71, 8.75, 27.7], [0.82, 1.48, 27.76], [2.48, 4.39, 28.92], [-2.54, 7.32, 28.91], [-0.0, 8.83, 28.95], [0.0, 11.62, 28.96], [0.99, 4.45, 30.62], [-0.81, 1.46, 7.11], [0.02, 8.69, 8.63], [0.02, 5.89, 8.62], [-2.47, 4.37, 8.62], [2.6, 7.29, 8.62], [-0.81, 4.37, 9.84], [1.73, 5.82, 9.87], [1.73, 8.76, 9.88], [-0.82, 1.46, 10.0], [-2.47, 4.37, 11.15], [2.53, 7.29, 11.2], [0.04, 8.79, 11.24], [-5.0, 5.79, 11.24], [0.97, 7.29, 12.82], [-0.97, 4.37, 12.9], [-0.04, 2.89, 14.5], [5.01, 5.86, 14.5], [-2.56, 4.37, 14.52], [2.46, 7.29, 14.57], [0.8, 10.2, 15.79], [3.31, 5.83, 15.83], [-1.74, 2.92, 15.83], [0.8, 7.29, 15.88], [-2.59, 4.37, 17.1], [2.49, 7.29, 17.14], [-0.04, 2.94, 17.17], [-0.04, 5.8, 17.17], [-0.97, 1.46, 18.76], [0.97, 10.2, 18.84], [0.04, 8.72, 20.44], [0.04, 5.86, 20.44], [-2.49, 4.37, 20.46], [2.59, 7.29, 20.51], [-0.8, 4.37, 21.73], [1.74, 5.83, 21.77], [1.74, 8.75, 21.77], [-0.8, 1.46, 21.82], [-2.46, 4.37, 23.04], [2.56, 7.29, 23.08], [0.04, 8.77, 23.1], [-5.01, 5.8, 23.1], [0.97, 7.29, 24.7], [-0.97, 4.37, 24.78], [-0.03, 2.9, 26.37], [5.03, 5.88, 26.37], [-2.52, 4.39, 26.42], [2.48, 7.32, 26.46], [0.84, 10.23, 27.64], [3.34, 5.87, 27.72], [-1.72, 2.92, 27.74], [0.82, 7.31, 27.76], [-2.6, 4.4, 28.96], [2.51, 7.3, 28.95], [0.02, 3.01, 28.94], [0.01, 5.78, 28.93], [0.76, 10.24, 30.73], [1.25, 5.54, 46.65], [1.97, 3.03, 46.3], [3.9, 5.05, 45.76], [-0.1, 8.33, 45.88], [-2.84, 3.95, 45.85], [-0.89, 5.69, 45.09], [-3.72, 6.39, 45.11], [-0.46, 2.89, 44.91], [2.22, 7.25, 44.91], [-1.95, 8.09, 44.14], [1.62, 4.61, 44.0], [0.81, 9.9, 43.59], [4.25, 6.34, 43.52], [0.31, 7.19, 42.93], [-2.36, 5.94, 42.52], [0.85, 2.25, 42.33], [-1.98, 2.78, 42.47], [-0.1, 4.7, 42.08], [2.45, 5.9, 41.61], [-1.61, 9.0, 41.64], [-4.87, 5.42, 41.13], [0.99, 8.76, 40.88], [-2.08, 4.52, 40.09], [-0.18, 6.57, 40.04], [-2.96, 7.19, 39.97], [-0.69, 1.99, 39.9], [1.2, 4.04, 39.86], [3.18, 5.63, 39.07], [-1.06, 8.97, 38.82], [-4.28, 5.4, 38.32], [1.77, 8.55, 38.26], [-0.77, 3.87, 37.84], [1.07, 5.85, 37.5], [-1.71, 6.33, 37.51], [1.5, 2.6, 37.4], [-1.17, 1.34, 37.09], [0.01, 8.11, 36.37], [3.41, 4.49, 36.32], [-2.45, 3.99, 35.84], [-4.11, 6.16, 35.78], [2.21, 7.18, 34.93], [-0.42, 5.78, 35.1], [-2.25, 7.93, 34.92], [-0.05, 2.71, 34.97], [1.8, 4.6, 34.15], [4.27, 5.75, 33.63], [0.5, 9.25, 34.07], [-2.93, 5.53, 33.57], [3.15, 7.85, 32.47], [-0.72, 4.3, 32.82], [0.55, 6.87, 32.72], [-1.77, 6.71, 31.58], [0.89, 1.93, 32.46], [3.35, 3.31, 32.49]], "largest_force_eV_per_A": 0.048}, "notes_on_the_results": {"warnings": ["Alone, the slab of CaNb₂O₄ has states deep in its gap, as a face that isn't fully reconstructed does. Its bare levels, the dipole and the work may therefore be far from a real surface's, and so may the line-up where the crystals hardly bond.", "The Fermi level has reached r²SCAN's own valence band, whose carriers hold it back, so the barriers are less sure. The edges are read just behind the relaxed atoms.", "The joined cell has rearranged, moving an atom of Pd in Pd₂₀Te₇ by 1.2 Å, and another search could end elsewhere.", "Alone, the slab of CaNb₂O₄ has rearranged, moving an atom of Ca by 1.8 Å. Its bare levels are that slab's, and the work is measured against it."]}, "run_times": ["structure search with the learned potential PET-MAD and D3 (166 atoms): 571 s on 16 vCPUs (AMD EPYC).", "r²SCAN+rVV10 potentials and edges of a bulk crystal in our DFT code (28 atoms): 12 s on 16 vCPUs (Intel Xeon).", "HSE06 band edges of a bulk crystal in our DFT code (28 atoms): 9 s on 60 vCPUs (AMD EPYC).", "r²SCAN+rVV10 relaxation of a slab in our DFT code, 6 runs (112 to 166 atoms): 591 to 5,071 s each on 16 vCPUs (Intel Xeon).", "r²SCAN+rVV10 single point of a slab in our DFT code, 5 runs (112 to 166 atoms): 581 to 8,953 s each on 16 vCPUs (Intel Xeon).", "r²SCAN+rVV10 relaxation of a slab in our DFT code, 2 runs (54 atoms): 74 to 96 s each on 16 vCPUs (Intel Xeon).", "r²SCAN+rVV10 single point of a slab in our DFT code, 2 runs (54 atoms): 60 to 120 s each on 16 vCPUs (Intel Xeon)."]}